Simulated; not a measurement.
{"title": "Ordered monolayers of R–SH (R = benzyl) on bare rutile SnO₂(110)", "method": "Plane-wave PAW DFT in VASP 6.6.1, at 0 K with no vibrations. rev-vdW-DF2 relaxed the structures, and r²SCAN+rVV10, optB88-vdW and BEEF-vdW are single points on those. The three vdW-DFs use VASP's recommended PAW datasets at 500 eV, and r²SCAN+rVV10 harder ones at 600 eV. The single points have real-space projectors, a dipole correction and on a metal a finer mesh of k-points than the relaxations. Smearing is Gaussian, of 0.15 eV on a metal and otherwise 0.03, and energies are extrapolated to none. At each density, rigid molecules with extended chains were packed from random starts, the learned potential PET-MAD-S with D3 relaxed and varied the best of those, and DFT relaxed the lowest few. The free molecule is the lowest of up to four conformers, with its chain extended. A second search on the potential began from the lowest arrangements of the heads and their protons that it had found with ethyl tails.", "known_errors": "This kind of calculation missed our marks against measured monolayers, each of which was compared at its measured density, or else at the one with the lowest energy per molecule. For 33 layers the change of work function was off by 0.5 to 0.6 eV (69 to 87%, by the functional), mostly too negative, which is about as poor as guessing one value. Only 8 of those were measured from a clean face, and there rev-vdW-DF2 was off by 0.4 eV (56%). The tilts of 22 were off by 23° (109%), mostly too large. The thicknesses of 13 were off by 18%, and the densities of 18 by 19%, both mostly too small. The energies are unchecked. A second, harder search of 55 random layers found a packing over 0.1 eV lower for 3 of them, by up to 0.3 eV (16%). It moved their changes of work function, which depend strongly on the packing, by about 0.14 eV (12%) on average, and by up to 1.6 eV. Finer k-points moved 16 layers' energies by at most 0.02 eV (0.3% on average). The layer is a perfect crystal with at most three molecules in its cell, on a flat face. So small a cell can space the heads unevenly, which overstates a layer's crowding. A real layer has disordered chains, domains and pinholes, and may rebuild the face, as thiolates do on Cu, Ag and Au by binding adatoms. The search started from the stated form of the head, with acidic protons free to move, so another form may be lower. No barrier to forming the layer, or to its falling apart, was calculated. The energies leave out the entropy that a gas loses on binding, and any solvent, so they don't by themselves say which density forms. ", "face": {"name": "bare rutile SnO₂(110)", "made": "The slab was cut from the bulk crystal, with 4 trilayers, of which the lowest 2 are held. Its back is bare and relaxed. It keeps the lattice constants of r²SCAN+rVV10, and was relaxed again in each layer's own cell.", "caveat": "Binding on this face changes with the number of layers. On the bare slab, split water is bound about 0.1 eV (6%) more weakly than with five or six."}, "molecule": {"formula": "C₇H₈S", "smiles": "SCc1ccccc1", "R": "benzyl"}, "equation": "R–SH → RS* + H*", "notation": "* marks what is on the face, and a negative energy is downhill from the clean face and the gas. The H* is on one of the face's anions. A tilt is from the face's normal, and the thickness runs from the clean face's highest atom to each molecule's highest, both other than H, and is averaged over the cell's molecules. The change of work function is that of the vacuum level over the face, against that under the slab. It leaves out band bending.", "layers": [{"molecules_per_nm²": 4.66, "area_per_molecule_Å²": 21.5, "molecules_in_the_cell": 2, "k_points": "3×3", "energy_of_the_equation_per_molecule_eV": {"rev-vdW-DF2": -1.64, "r²SCAN+rVV10": -1.82, "optB88-vdW": -1.85, "BEEF-vdW": -1.08}, "energy_per_area_in_rev-vdW-DF2_eV_per_nm²": -7.6, "change_of_work_function_eV": {"rev-vdW-DF2": -2.74, "r²SCAN+rVV10": -2.4, "optB88-vdW": -2.75, "BEEF-vdW": -2.59}, "tilt_of_each_tail_degrees": [13, 13], "thickness_Å": 6.1, "each_molecule's_bonds_to_the_face_Å": ["S–Sn 2.56", "S–Sn 2.56"], "packings_relaxed_with_the_potential": 441, "DFT's_other_packings_above_it_eV_per_molecule": [0.12, 0.13], "doubts": ["Some of these results are doubtful; see the notes after them."], "notes_on_the_results": {"doubts": ["The layer closes the slab's gap, so electrons pass between the molecules and the slab. These functionals' gaps are too small, so the change of work function may be far off: for a thiol on SnO₂ that transfer made about 1 eV (40%) of it."]}}, {"molecules_per_nm²": 3.11, "area_per_molecule_Å²": 32.2, "molecules_in_the_cell": 2, "k_points": "2×3", "energy_of_the_equation_per_molecule_eV": {"rev-vdW-DF2": -2.13, "r²SCAN+rVV10": -2.39, "optB88-vdW": -2.34, "BEEF-vdW": -1.71}, "energy_per_area_in_rev-vdW-DF2_eV_per_nm²": -6.6, "change_of_work_function_eV": {"rev-vdW-DF2": -1.33, "r²SCAN+rVV10": -1.31, "optB88-vdW": -1.33, "BEEF-vdW": -1.25}, "tilt_of_each_tail_degrees": [58, 46], "thickness_Å": 4.8, "each_molecule's_bonds_to_the_face_Å": ["S–Sn 2.51", "S–Sn 2.50"], "packings_relaxed_with_the_potential": 445, "DFT's_other_packings_above_it_eV_per_molecule": [0.05, 0.06]}, {"molecules_per_nm²": 2.33, "area_per_molecule_Å²": 42.9, "molecules_in_the_cell": 1, "k_points": "3×3", "energy_of_the_equation_per_molecule_eV": {"rev-vdW-DF2": -2.23, "r²SCAN+rVV10": -2.52, "optB88-vdW": -2.44, "BEEF-vdW": -1.78}, "energy_per_area_in_rev-vdW-DF2_eV_per_nm²": -5.2, "change_of_work_function_eV": {"rev-vdW-DF2": -0.93, "r²SCAN+rVV10": -0.92, "optB88-vdW": -0.93, "BEEF-vdW": -0.88}, "tilt_of_each_tail_degrees": [67], "thickness_Å": 3.5, "each_molecule's_bonds_to_the_face_Å": ["S–Sn 2.50"], "packings_relaxed_with_the_potential": 190, "DFT's_other_packings_above_it_eV_per_molecule": [0.08, 0.08]}], "between_the_densities": {"molecules_per_nm²_with_the_lowest_energy_per_molecule": {"rev-vdW-DF2": 2.33, "r²SCAN+rVV10": 2.33, "optB88-vdW": 2.33, "BEEF-vdW": 2.33}, "one_density_is_within_0.05_eV_of_the_lowest_in_every_method": true, "energy_of_each_added_molecule_eV": {"from 2.33 to 3.11 per nm²": {"rev-vdW-DF2": -1.8, "r²SCAN+rVV10": -2.0, "optB88-vdW": -2.0, "BEEF-vdW": -1.5}, "from 3.11 to 4.66 per nm²": {"rev-vdW-DF2": -0.6, "r²SCAN+rVV10": -0.7, "optB88-vdW": -0.9, "BEEF-vdW": 0.2}}, "note": "An added molecule's energy is a small difference between two layers, which magnifies their errors several times."}, "structure_of_one_layer": {"molecules_per_nm²": 4.66, "cell_Å": [[5.242, 3.666, 0.0], [-3.845, 5.499, 0.0], [0.0, 0.0, 36.0]], "atoms_Å": ["O 0.70 4.58 1.00 held", "Sn 2.62 1.83 2.57 held", "Sn 2.01 5.50 2.16 held", "O 3.22 3.77 2.29 held", "O 0.80 7.23 2.29 held", "O 0.70 4.58 3.62 held", "O 2.62 1.83 4.56 held", "Sn 0.70 4.58 5.63 held", "Sn 1.31 0.92 5.90 held", "O 1.25 6.58 5.74 held", "O 2.76 4.42 5.75 held", "O 2.62 1.83 7.17 held", "O 0.70 4.58 7.83", "Sn 2.62 1.83 9.21", "Sn 2.01 5.50 9.17", "O 3.19 3.81 9.24", "O 0.83 7.18 9.24", "O 0.69 4.59 10.55", "O -1.23 7.34 11.28", "Sn 0.70 4.58 12.66", "Sn 1.31 0.91 12.54", "O 1.26 6.60 12.64", "O 2.76 4.39 12.64", "O 2.66 1.76 13.95", "O 3.32 6.41 1.00 held", "Sn 5.24 3.67 2.57 held", "Sn -0.61 3.67 2.16 held", "O 0.59 1.94 2.29 held", "O -1.82 5.39 2.29 held", "O 3.32 6.41 3.62 held", "O 5.24 3.67 4.56 held", "Sn 3.32 6.42 5.63 held", "Sn 3.93 2.75 5.90 held", "O -1.37 4.74 5.74 held", "O 0.14 2.59 5.75 held", "O 5.24 3.67 7.17 held", "O 3.32 6.42 7.83", "Sn 5.24 3.66 9.21", "Sn -0.61 3.66 9.17", "O 0.56 1.98 9.24", "O -1.79 5.35 9.24", "O 3.32 6.41 10.55", "O 1.40 9.15 11.28", "Sn 3.32 6.41 12.66", "Sn 3.93 2.74 12.54", "O -1.39 4.75 12.65", "O 0.17 2.58 12.63", "O 5.19 3.73 13.95", "S -1.76 2.56 15.21", "C -2.70 3.97 15.96", "C -2.47 4.20 17.43", "C -1.76 5.33 17.84", "C -1.58 5.62 19.19", "C -2.13 4.77 20.15", "C -2.86 3.65 19.75", "C -3.04 3.37 18.40", "H -3.76 3.75 15.76", "H -2.39 4.85 15.40", "H -1.32 6.00 17.09", "H -1.02 6.51 19.49", "H -2.00 4.99 21.22", "H -3.32 2.99 20.50", "H -3.63 2.50 18.09", "S 0.59 4.78 15.21", "C 1.58 3.43 15.98", "C 1.86 3.58 17.44", "C 0.88 3.33 18.41", "C 1.18 3.42 19.76", "C 2.48 3.73 20.18", "C 3.48 3.95 19.22", "C 3.17 3.87 17.87", "H 2.53 3.41 15.43", "H 1.02 2.50 15.78", "H -0.14 3.07 18.09", "H 0.40 3.22 20.50", "H 2.72 3.80 21.24", "H 4.50 4.18 19.53", "H 3.95 4.04 17.12", "H 3.12 1.12 14.55", "H 4.75 4.37 14.55"]}, "run_times": ["rev-vdW-DF2 relaxation of a molecule in VASP, with the learned potential PET-MAD-S choosing the steps, 2 runs (16 atoms): 227 to 473 s each on 32 vCPUs (AMD EPYC).", "single points of a molecule in VASP, in rev-vdW-DF2, optB88-vdW, BEEF-vdW (16 atoms): 255 s on 32 vCPUs (AMD EPYC).", "single points of a molecule in VASP, in r²SCAN+rVV10 (16 atoms): 181 s on 32 vCPUs (AMD EPYC).", "search over packings with the learned potential PET-MAD-S and D3, 12 runs (66 to 104 atoms): 414 to 1,224 s each on 32 vCPUs (AMD EPYC, Intel Xeon).", "rev-vdW-DF2 relaxation in VASP, with the learned potential PET-MAD-S choosing the steps, 12 runs (64 to 104 atoms): 458 to 2,232 s each on 32 vCPUs (AMD EPYC, Intel Xeon).", "rev-vdW-DF2 relaxation in VASP, with the learned potential PET-MAD-S choosing the steps, 4 runs (48 atoms): 499 to 1,031 s each on 16 vCPUs (AMD EPYC, Intel Xeon).", "single points in VASP, in rev-vdW-DF2, optB88-vdW, BEEF-vdW, 4 runs (64 to 104 atoms): 497 to 1,795 s each on 32 vCPUs (AMD EPYC, Intel Xeon).", "single points in VASP, in r²SCAN+rVV10, 6 runs (48 to 104 atoms): 1,129 to 1,912 s each on 32 vCPUs (AMD EPYC, Intel Xeon).", "single points in VASP, in rev-vdW-DF2, with spin, 3 runs (64 to 104 atoms): 449 to 804 s each on 32 vCPUs (AMD EPYC, Intel Xeon).", "single points in VASP, in rev-vdW-DF2, optB88-vdW, BEEF-vdW, 2 runs (48 atoms): 1,096 to 1,299 s each on 16 vCPUs (AMD EPYC, Intel Xeon).", "search over packings with the learned potential PET-MAD-S and D3, 6 runs (57 to 64 atoms): 161 to 439 s each on 16 vCPUs (AMD EPYC, Intel Xeon)."]}